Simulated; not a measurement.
{"material": "P-43m Cu₃TaTe₄(110) on Fd-3m ZnCr₂O₄(110)", "family": "junctions of semiconductors and insulators", "design": {"substrate": "ZnCr2O4", "film": "Cu3TaTe4", "fit": 1}, "method": "One abrupt interface between two stoichiometric slabs in vacuum, at 0 K, with the film strained to the substrate. Indices are on the axes of each space group's standard setting. Each crystal was relaxed beforehand in r²SCAN+rVV10 in VASP. The learned potential PET-MAD ranked its faces and endings, and with D3 chose the arrangement, and but for magnetic metals and some other magnets set the film's thinning and inner displacements and each slab's far face, which DFT holds as they are. r²SCAN+rVV10 in our DFT code (PAW, 480 eV, dipole correction) relaxed up to 6 Å on each side of the interface, and the same atoms of each slab alone, for up to three pairs of endings. The values are those of the pair with the highest work of separation less the cost of its two cuts, which is the potential's less what the bare slabs gain in DFT. That pair's bare film is then compared, by its shape, with a table, made once beforehand, of the substrates that this library's calculations relaxed for the same cut of its face. Here the most like of them lies clearly above the lowest in a cell that tiles this one, of those with no more paired anions. So the film is also started from that lowest slab, strained to fit, and relaxed and run in the same way as the search's. It ends 0.12 J/m² lower, so the work of separation, the film's bare levels and the dipole are that film's. The field that carries the film's band edges to the interface in the joined cell is still fitted with the search's own film. Band edges are those of the unstrained bulk crystals in HSE06, plus any spin–orbit shift, lined up by the atoms' potentials in each slab's middle, and followed to the interface along any field there. The spin–orbit shifts of Cu₃TaTe₄ are from r²SCAN in VASP.", "check_against_measurements": {"summary": "The valence offsets were compared with published measurements on 103 pairs, whatever face was measured, and the conduction offsets on 40, many of them derived from measured gaps. They were 0.91 and 0.93 eV off (root mean square). Half of the valence offsets were within 0.38 eV, but 19 missed by over 1 eV, and the worst by 3.9 eV. Sorted afterwards, those with a face that is said to be made neutral by a partly filled plane, or with a warning of a field, did no better than predicting no change, and those with a gap of over 6 eV were about 1.2 eV off. The work and the dipole are unchecked. About a fifth of the library was added after this comparison: most of its magnets, ordered alloys and semimetals, every crystal of over 24 atoms, and those with Pr, Nd or a noble gas.", "properties": {"valence offset": {"bar": "missed, with a mean error in a change of 0.92 eV, against a bar of 0.35 and 1.76 for predicting no change", "least_change_taken_as_resolved": "0.95 eV"}, "conduction offset": {"bar": "missed, with a mean error in a change of 0.70 eV, against a bar of 0.35 and 1.42 for predicting no change", "least_change_taken_as_resolved": "0.95 eV"}}}, "warnings": ["HSE06 can miss a magnet's gap by over 1 eV. It makes those of iron(III)'s and chromium(III)'s oxides too wide, and those of manganese(II)'s compounds too narrow.", "Nothing tests how far the two crystals would react in time, or whether this interface could be grown. Other faces, endings or oxygen contents can give very different values."], "caution": "Some of these results are doubtful; see the notes after them.", "substrate": {"formula": "ZnCr2O4", "space_group": "Fd-3m", "lattice_lengths_A": [8.343, 8.343, 8.243], "face": "(110)", "cells_in_the_ending": 1, "outer_planes_before_relaxing": "CrO₂, Zn₂Cr₂O₄ at 1.6 Å, Cr₂O₄ at 3.1 Å (the cut goes through a plane of Cr₂O₄, and leaves it partly filled, with CrO₂)", "on_the_relaxed_bare_face": "each element's outermost atom lies at a depth of 0.0 Å for O, 0.3 Å for Cr and 1.4 Å for Zn", "space_group_note": "The group is that without the spins. The cell was relaxed in a magnetic order of lower symmetry.", "hse06_gap_eV": 4.26, "r2scan_rvv10_gap_without_spin_orbit_coupling_eV": 2.34, "spin_orbit_coupling_included": false, "bare_ionisation_energy_eV": 6.99, "bare_electron_affinity_eV": 2.73}, "film": {"formula": "Cu3TaTe4", "space_group": "P-43m", "lattice_lengths_A": [5.907, 5.907, 5.907], "face": "(110)", "cells_in_the_ending": 1, "outer_planes_before_relaxing": "CuTe, CuTaTe₂ at 2.2 Å (the cut goes through a plane of Cu₂Te₂, and leaves it partly filled, with CuTe)", "on_the_relaxed_bare_face": "each element's outermost atom lies at a depth of 0.0 Å for Te, 2.0 Å for Ta and 2.0 Å for Cu", "note": "The lattice lengths are the unstrained crystal's, and the bare levels the strained film's.", "hse06_gap_eV": 1.63, "r2scan_rvv10_gap_without_spin_orbit_coupling_eV": 1.26, "spin_orbit_coupling_included": true, "bare_ionisation_energy_eV": 5.72, "bare_electron_affinity_eV": 4.09}, "fit": "1 cell of Cu₃TaTe₄(110) on 1 of ZnCr₂O₄(110), with [001] along [1-10], in 48.6 Å² and 146 atoms; the film is strained by −0.1% and −1.3% in the plane and +0.7% along its normal", "values": {"valence_offset_eV": 1.91, "conduction_offset_eV": -0.71, "work_of_separation_J_per_m2": 0.98, "shortest_distance_across_A": 1.98, "interface_dipole_eV": 0.65, "alignment": "straddling (type I), with the lower conduction edge in Cu₃TaTe₄ and the higher valence edge in Cu₃TaTe₄"}, "standard_errors": {}, "definitions": {"valence_offset_eV": "The film's valence edge less the substrate's.", "conduction_offset_eV": "The film's conduction edge less the substrate's.", "work_of_separation_J_per_m2": "The energy to part the interface into two relaxed slabs, with the film still strained.", "shortest_distance_across_A": "The shortest distance between an atom of the substrate and one of the film.", "interface_dipole_eV": "How far joining raises the film's levels against the substrate's, from where a common vacuum level puts them."}, "search": ["the learned potential PET-MAD, with D3's dispersion, relaxed 32 placings, and has a work of separation of 1.11 J/m² for this one, against its own bare slabs", "ZnCr₂O₄ ends, before relaxing and in one cell of its face, in CrO₂, Zn₂Cr₂O₄ at 1.6 Å, Cr₂O₄ at 3.1 Å (the cut goes through a plane of Cr₂O₄, and leaves it partly filled, with CrO₂)", "Cu₃TaTe₄ ends, before relaxing and in one cell of its face, in CuTe, CuTaTe₂ at 2.2 Å (the cut goes through a plane of Cu₂Te₂, and leaves it partly filled, with CuTe)", "the potential has no spin, and was given Ga in place of Cr"], "other_endings": [], "bonding": "shortest distance across 1.98 Å (Cu–O, the film's atom first); contacts within 1.17 times their covalent radii and 0.7 Å of both atoms' shortest: Cu–O 2.1 per nm² at 1.98 Å, Ta–O 2.1 per nm² at 2.07 Å, Te–Zn 2.1 per nm² at 2.66 Å, Te–Cr 2.1 per nm² at 2.68 Å", "magnetism": ["bulk ZnCr₂O₄ is antiferromagnetic, with 2.8 µB on Cr, which came lowest from 2 collinear starts in VASP's r²SCAN before it was relaxed, by 16 meV for each magnetic atom; longer and non-collinear orders weren't tried, and the real crystal's may differ", "in our DFT code's spheres, which differ from VASP's, its magnetic atoms nearest the interface have 2.4 µB on Cr, against 2.1 µB on Cr at the bare face; inside the slab they have 2.4 µB on Cr", "ZnCr₂O₄'s cells are counted as magnetic ones, and its slab's moments needn't cancel", "ZnCr₂O₄'s edges leave out spin–orbit coupling", "with spins started as in the bulk, the joined cell has 0.0 µB, and its parts 0.0"], "moments_of_the_structures_atoms_bohr_magnetons": [0.04, -2.12, 0.03, 0.0, -0.0, 2.2, 2.2, 0.01, -0.0, -0.0, 0.01, -0.01, 0.03, -2.3, -2.35, 0.01, -0.0, 0.0, 0.0, 2.36, 2.36, -0.02, 0.01, 0.01, -0.02, 0.01, 0.01, -2.4, -2.39, 0.01, 0.01, 0.0, -0.0, 2.4, 2.4, -0.01, -0.01, -0.01, -0.01, 0.01, 0.01, -2.4, -2.4, 0.01, 0.01, 0.0, 0.0, 2.4, 2.4, -0.01, -0.01, -0.01, -0.01, 0.01, 0.01, -2.4, -2.4, 0.01, 0.01, 0.0, 0.0, 2.4, 2.4, -0.01, -0.01, -0.01, -0.01, 0.01, 0.01, -2.37, -2.4, 0.01, 0.01, 0.0, 0.0, 2.38, 2.39, -0.01, -0.0, -0.0, -0.01, 0.01, 0.0, -2.36, -2.32, 0.03, -0.01, 0.0, -0.0, 2.26, 2.24, 0.01, -0.0, -0.01, 0.02, 0.02, -2.37, -0.01, -0.0, -0.0, 0.0, 0.0, -0.0, -0.0, -0.0, -0.0, 0.0, 0.0, 0.0, 0.0, -0.0, 0.0, 0.0, 0.0, -0.0, -0.0, 0.0, 0.0, 0.0, -0.0, 0.0, 0.0, 0.0, -0.0, 0.0, 0.0, -0.0, 0.0, 0.0, 0.0, 0.0, 0.0, 0.0, 0.0, 0.0, 0.0, 0.01, 0.0, 0.01, 0.0, 0.01, -0.02, 0.0, 0.03, -0.0, 0.01], "structure": {"cell_A": [[5.899, 0.0, 0.0], [0.0, 8.243, 0.0], [0.0, 0.0, 60.48]], "symbols": "O Cr O Zn Zn Cr Cr O O O O O O Cr Cr O O Zn Zn Cr Cr O O O O O O Cr Cr O O Zn Zn Cr Cr O O O O O O Cr Cr O O Zn Zn Cr Cr O O O O O O Cr Cr O O Zn Zn Cr Cr O O O O O O Cr Cr O O Zn Zn Cr Cr O O O O O O Cr Cr O O Zn Zn Cr Cr O O O O O Cr O Te Cu Cu Ta Te Te Te Cu Cu Te Cu Ta Te Te Te Cu Cu Te Cu Ta Te Te Te Cu Cu Te Cu Ta Te Te Te Cu Cu Te Cu Ta Te Te Te Cu Cu Te Cu Ta Te Te Cu Te", "substrate_atoms": 98, "positions_from_the_learned_potential_A": [[0.01, 5.86, 6.97], [0.0, 4.18, 7.4], [0.0, 2.3, 7.37], [0.0, 7.15, 8.38], [2.95, 4.94, 8.99], [1.34, 1.93, 8.77], [4.56, 1.94, 8.77], [4.37, 0.11, 8.7], [4.51, 3.94, 8.73], [1.39, 3.94, 8.74], [1.53, 0.11, 8.7], [5.9, 2.18, 10.14], [2.95, 1.99, 9.88], [2.95, 8.19, 9.96], [5.9, 4.13, 10.23], [5.9, 6.06, 10.27], [2.95, 6.27, 10.28], [2.95, 3.04, 11.6], [0.0, 0.93, 11.67], [4.44, 6.22, 11.62], [1.46, 6.22, 11.62], [1.36, 4.21, 11.64], [1.64, 8.16, 11.61], [4.26, 8.16, 11.61], [4.54, 4.21, 11.64], [2.95, 6.26, 12.95], [5.9, 6.11, 12.95], [0.0, 4.12, 13.09], [2.95, 0.0, 13.09], [2.95, 1.99, 13.23], [0.0, 2.13, 13.23], [0.0, 7.21, 14.56], [2.95, 5.15, 14.56], [1.47, 2.06, 14.56], [4.42, 2.06, 14.56], [4.28, 0.07, 14.56], [4.56, 4.05, 14.56], [1.33, 4.05, 14.56], [1.62, 0.07, 14.56], [0.0, 2.13, 15.9], [2.95, 1.99, 15.9], [2.95, 0.0, 16.04], [0.0, 4.12, 16.04], [0.0, 6.11, 16.18], [2.95, 6.26, 16.18], [2.95, 3.09, 17.51], [0.0, 1.03, 17.51], [4.42, 6.18, 17.51], [1.47, 6.18, 17.51], [1.33, 4.2, 17.51], [1.62, 8.17, 17.51], [4.28, 8.17, 17.51], [4.56, 4.2, 17.51], [2.95, 6.26, 18.85], [5.9, 6.11, 18.85], [0.0, 4.12, 18.99], [2.95, 0.0, 18.99], [2.95, 1.99, 19.13], [0.0, 2.13, 19.13], [0.0, 7.21, 20.46], [2.95, 5.15, 20.46], [1.47, 2.06, 20.46], [4.42, 2.06, 20.46], [4.28, 0.07, 20.46], [4.56, 4.05, 20.46], [1.33, 4.05, 20.46], [1.62, 0.07, 20.46], [0.0, 2.13, 21.8], [2.95, 1.99, 21.8], [2.95, 0.0, 21.94], [0.0, 4.12, 21.94], [0.0, 6.11, 22.08], [2.95, 6.26, 22.08], [2.95, 3.11, 23.38], [0.0, 0.94, 23.32], [4.42, 6.19, 23.39], [1.48, 6.19, 23.39], [1.34, 4.22, 23.42], [1.64, 8.14, 23.42], [4.26, 8.14, 23.43], [4.56, 4.23, 23.42], [2.95, 6.22, 24.77], [5.89, 6.08, 24.78], [5.89, 4.17, 24.85], [2.95, 8.16, 24.96], [2.97, 2.03, 25.09], [5.89, 2.23, 24.86], [5.87, 7.17, 26.43], [2.91, 5.18, 26.42], [1.4, 2.01, 26.13], [4.55, 1.95, 26.2], [4.35, 0.13, 26.26], [4.49, 3.91, 26.46], [1.33, 3.98, 26.41], [1.5, 0.15, 26.19], [0.12, 2.06, 27.61], [5.85, 4.05, 27.8], [0.01, 5.92, 28.04], [2.35, 2.04, 53.51], [0.97, 4.02, 52.98], [3.76, 1.98, 51.32], [0.8, 1.96, 51.32], [5.13, 4.19, 51.23], [5.2, 8.07, 51.37], [2.33, 6.11, 49.26], [0.74, 8.15, 49.22], [0.8, 4.03, 49.18], [2.34, 1.95, 49.15], [3.75, 6.11, 47.1], [0.8, 6.1, 47.1], [5.17, 0.02, 47.1], [5.16, 3.94, 47.1], [2.33, 1.98, 45.06], [0.78, 4.04, 45.0], [0.78, 8.17, 45.0], [2.33, 6.1, 44.93], [3.75, 1.99, 42.89], [0.8, 1.98, 42.89], [5.17, 4.15, 42.89], [5.16, 8.06, 42.89], [2.33, 6.1, 40.85], [0.78, 8.16, 40.79], [0.78, 4.04, 40.79], [2.33, 1.98, 40.73], [3.75, 6.11, 38.69], [0.8, 6.1, 38.69], [5.17, 0.02, 38.69], [5.16, 3.94, 38.69], [2.33, 1.98, 36.64], [0.78, 4.04, 36.59], [0.78, 8.17, 36.58], [2.33, 6.1, 36.52], [3.75, 1.99, 34.48], [0.8, 1.98, 34.48], [5.17, 4.15, 34.48], [5.16, 8.06, 34.48], [2.21, 6.02, 32.4], [0.87, 8.13, 32.47], [0.75, 3.98, 32.35], [2.35, 1.97, 32.32], [3.83, 6.1, 30.52], [0.73, 6.24, 29.97], [5.16, 0.12, 30.54], [5.09, 3.9, 30.34], [0.82, 0.45, 28.61], [2.82, 6.98, 28.41]], "relaxed_positions_A": [[0.01, 5.86, 6.97], [0.0, 4.18, 7.4], [0.0, 2.3, 7.37], [0.0, 7.15, 8.38], [2.95, 4.94, 8.99], [1.34, 1.93, 8.77], [4.56, 1.94, 8.77], [4.37, 0.11, 8.7], [4.51, 3.94, 8.73], [1.39, 3.94, 8.74], [1.53, 0.11, 8.7], [5.9, 2.18, 10.14], [2.95, 1.99, 9.88], [2.95, 8.19, 9.96], [5.9, 4.13, 10.23], [5.9, 6.06, 10.27], [2.95, 6.27, 10.28], [2.95, 3.04, 11.6], [0.0, 0.93, 11.67], [4.44, 6.22, 11.62], [1.46, 6.22, 11.62], [1.36, 4.21, 11.64], [1.64, 8.16, 11.61], [4.26, 8.16, 11.61], [4.54, 4.21, 11.64], [2.95, 6.26, 12.95], [5.9, 6.11, 12.95], [0.0, 4.12, 13.09], [2.95, 0.0, 13.09], [2.95, 1.99, 13.23], [0.0, 2.13, 13.23], [0.0, 7.21, 14.56], [2.95, 5.15, 14.56], [1.47, 2.06, 14.56], [4.42, 2.06, 14.56], [4.28, 0.07, 14.56], [4.56, 4.05, 14.56], [1.33, 4.05, 14.56], [1.62, 0.07, 14.56], [0.0, 2.13, 15.9], [2.95, 1.99, 15.9], [2.95, 0.0, 16.04], [0.0, 4.12, 16.04], [0.0, 6.11, 16.18], [2.95, 6.26, 16.18], [2.95, 3.09, 17.51], [0.0, 1.03, 17.51], [4.42, 6.18, 17.51], [1.47, 6.18, 17.51], [1.33, 4.2, 17.51], [1.62, 8.17, 17.51], [4.28, 8.17, 17.51], [4.56, 4.2, 17.51], [2.95, 6.26, 18.85], [5.9, 6.11, 18.85], [0.0, 4.12, 18.99], [2.95, 0.0, 18.99], [2.95, 1.99, 19.13], [0.0, 2.13, 19.13], [0.0, 7.21, 20.46], [2.95, 5.15, 20.46], [1.47, 2.06, 20.46], [4.42, 2.06, 20.46], [4.28, 0.07, 20.46], [4.56, 4.05, 20.46], [1.33, 4.05, 20.46], [1.62, 0.07, 20.46], [0.0, 2.13, 21.8], [2.95, 1.99, 21.8], [2.95, 0.0, 21.94], [0.0, 4.12, 21.94], [0.0, 6.11, 22.08], [2.95, 6.26, 22.08], [2.95, 3.11, 23.39], [0.0, 0.96, 23.35], [4.42, 6.19, 23.41], [1.48, 6.19, 23.42], [1.33, 4.2, 23.42], [1.63, 8.16, 23.38], [4.28, 8.16, 23.39], [4.57, 4.21, 23.41], [2.95, 6.24, 24.74], [5.89, 6.11, 24.76], [5.89, 4.16, 24.88], [2.95, 8.22, 24.9], [3.0, 1.99, 25.01], [5.9, 2.19, 24.92], [5.88, 7.15, 26.46], [2.92, 5.21, 26.42], [1.43, 2.02, 26.17], [4.54, 1.95, 26.24], [4.38, 0.12, 26.22], [4.55, 4.01, 26.39], [1.34, 4.03, 26.37], [1.48, 0.14, 26.13], [0.1, 2.03, 27.59], [5.86, 4.05, 27.81], [-0.03, 5.93, 28.06], [2.31, 2.01, 53.58], [0.94, 3.99, 53.05], [3.72, 1.95, 51.39], [0.77, 1.93, 51.38], [5.1, 4.16, 51.29], [5.17, 8.04, 51.44], [2.3, 6.08, 49.33], [0.71, 8.12, 49.29], [0.77, 4.0, 49.24], [2.3, 1.92, 49.21], [3.72, 6.08, 47.16], [0.77, 6.07, 47.17], [5.14, -0.0, 47.17], [5.13, 3.91, 47.17], [2.3, 1.95, 45.12], [0.75, 4.01, 45.06], [0.74, 8.14, 45.06], [2.3, 6.07, 45.0], [3.72, 1.96, 42.96], [0.77, 1.95, 42.96], [5.14, 4.12, 42.96], [5.13, 8.04, 42.96], [2.3, 6.07, 40.92], [0.75, 8.13, 40.86], [0.74, 4.01, 40.85], [2.3, 1.95, 40.79], [3.72, 6.08, 38.75], [0.77, 6.07, 38.75], [5.14, -0.0, 38.75], [5.13, 3.91, 38.75], [2.3, 1.95, 36.71], [0.75, 4.01, 36.65], [0.74, 8.14, 36.65], [2.3, 6.07, 36.59], [3.72, 1.96, 34.55], [0.77, 1.95, 34.55], [5.14, 4.12, 34.55], [5.13, 8.04, 34.55], [2.14, 6.01, 32.42], [0.81, 8.13, 32.51], [0.69, 3.93, 32.42], [2.32, 1.96, 32.38], [3.75, 6.16, 30.55], [0.71, 6.27, 29.95], [5.13, 0.14, 30.58], [5.04, 3.97, 30.36], [0.78, 0.48, 28.61], [2.8, 7.0, 28.38]], "largest_force_eV_per_A": 0.028}, "notes_on_the_results": {"warnings": ["Alone, the slab of ZnCr₂O₄ has states deep in its gap, as a face that isn't fully reconstructed does. Its bare levels, the dipole and the work may therefore be far from a real surface's, and so may the line-up where the crystals hardly bond.", "Cu₃TaTe₄'s bare levels, and so the dipole, are those of its partly filled plane, and may be far from a real surface's. So may the line-up, where the crystals hardly bond.", "Alone, the slab of Cu₃TaTe₄ has rearranged, moving an atom of Cu by 3.2 Å. Its bare levels are that slab's, and the work is measured against it.", "The joined cell is the search's own, and wasn't started again from the lower bare film, so it may not be the lowest. A lower one would have a higher work, and could have another line-up and dipole.", "The comparison with measurements had each search's own bare slabs and joined cell, so it doesn't test a work that is found this way."]}, "run_times": ["structure search with the learned potential PET-MAD and D3 (146 atoms): 372 s on 16 vCPUs (AMD EPYC).", "r²SCAN+rVV10 potentials and edges of a bulk crystal in our DFT code, 2 runs (8 to 14 atoms): 8 to 23 s each on 16 vCPUs (AMD EPYC).", "HSE06 band edges of a bulk crystal in our DFT code, 2 runs (8 to 14 atoms): 18 to 87 s each on 16 vCPUs (AMD EPYC).", "r²SCAN+rVV10 relaxation of a slab in our DFT code, 3 runs (48 to 146 atoms): 124 to 3,113 s each on 16 vCPUs (AMD EPYC, Intel Xeon).", "r²SCAN+rVV10 single point of a slab in our DFT code (146 atoms): 489 s on 60 vCPUs (Intel Xeon).", "r²SCAN+rVV10 single point of a slab in our DFT code, 2 runs (48 to 98 atoms): 85 to 246 s each on 16 vCPUs (AMD EPYC, Intel Xeon).", "r²SCAN+rVV10 relaxation of the film that starts from the table's slab in our DFT code (48 atoms): 343 s on 16 vCPUs (Intel Xeon).", "r²SCAN+rVV10 single point of the film that starts from the table's slab in our DFT code (48 atoms): 76 s on 16 vCPUs (Intel Xeon).", "HSE06 band edges of ZnCr₂O₄, at listed points and over the zone, in our DFT code (14 atoms): 43 s on 16 vCPUs (AMD EPYC).", "HSE06 band edges of Cu₃TaTe₄, at listed points and over the zone, in our DFT code (8 atoms): 28 s on 16 vCPUs (AMD EPYC)."]}